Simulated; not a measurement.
{"material": "Pm-3m NdZn(100) on P4₁2₁2 TeO₂(100)", "family": "metals on semiconductors and insulators", "design": {"substrate": "TeO2", "film": "NdZn", "fit": 1}, "method": "Our DFT code. r²SCAN+rVV10 with PAW at 480 eV and a dipole correction, on two stoichiometric slabs that meet at one interface, in vacuum. A metal's slab is about 12 Å thick, and another's about 18 to 22 Å, or less in the densest crystals. The learned potential PET-MAD, with D3, thins the strained film, relaxes each slab's far face, and searches the placings of a few stored endings. It moves a magnetic metal, and some other magnets, only as a whole, and those thin as a usual metal does. For up to three pairs of endings, DFT then relaxes up to 6 Å on each side of the interface, with the rest of the film rigid, and the same atoms of each slab alone. The values are those of the pair with the highest work of separation less the cost of its two cuts, which is the potential's less what the bare slabs gain in DFT. Band edges are the unstrained bulk crystals' in HSE06, plus spin–orbit shifts from r²SCAN in VASP where an element is as heavy as Cu (in a magnet, only with Se, Br, Te or I). They are lined up by the atoms' potentials in each slab's middle, and followed to the interface along any field there. Where a metal's carriers enter r²SCAN's own bands, they are read just behind the relaxed atoms. The crystals were relaxed once beforehand in VASP's r²SCAN+rVV10, and PET-MAD ranked their faces.", "check_against_measurements": {"summary": "The barriers were compared with published measurements on 249 pairs, whatever face was measured and with a pair's two barriers related by its measured gap, and were 0.45 eV off for electrons and 0.53 for holes (root mean square), with the largest misses on wide gaps. Their differences between two substrates under one metal beat predicting none, though for electrons only narrowly without the gaps of over 5 eV, but those between two metals on one substrate didn't: they were 0.44 eV off against 0.38, though 70% of those measured at 0.2 eV or more had the right sign. The works were compared with those of 62 pairs, mostly from liquid drops on ceramics or glass and then raised by 28% (the median by which the solid metals' calculated surface energies exceed their liquids' measured surface tensions), and were 0.76 J/m² too high on average, most of all on nitrides, SiC and diamond, and their differences were worse than predicting none (1.04 against 0.54 J/m²). The dipole is unchecked. Where two metals' barriers were calculated to differ by 0.65 eV or more, the measured difference was typically a third of that, so a ranking of metals is the calculation's, and may not hold in real contacts. The 25 electron barriers that were calculated at 0.6 eV or less, with 1.5 eV or more for holes, were 0.5 eV too low on average. About a fifth of the library was added after this comparison: most of its magnets, ordered alloys and semimetals, every crystal of over 24 atoms, and those with Pr, Nd or a noble gas. Eleven electron barriers with those metals, seven of them Cr's, were then 0.77 eV off, or 0.43 without Cr on BN, which was 2.2 eV too low. Three more were stopped unfinished.", "properties": {"electron barrier": {"bar": "missed, with an error in a change of substrate of 0.63 eV, against a bar of 0.40 and 1.31 for predicting no change", "least_change_taken_as_resolved": "0.65 eV"}, "hole barrier": {"bar": "missed, with an error in a change of substrate of 0.80 eV, against a bar of 0.40 and 1.71 for predicting no change", "least_change_taken_as_resolved": "0.8 eV"}}, "failed": {"a barrier's change between two metals on one substrate": "an error of 0.44 eV, against a bar of 0.40 and 0.38 for predicting no change", "work of separation": "an error in a change of 1.04 J/m², against a bar of 0.45 and 0.54 for predicting no change"}}, "known_limit": "Against measurements of liquid metals on crystals with a gap, this method's works of separation did worse than predicting no change. They are those of ideal, clean faces, and can be many times the measured ones, above all on diamond, SiC and nitrides.", "no_result": "In the learned potential PET-MAD the two crystals' atoms mix at once, so the search found no abrupt interface.", "run_times": ["HSE06 band edges of a bulk crystal in our DFT code (12 atoms): 10 s on 16 vCPUs (AMD EPYC).", "r²SCAN+rVV10 potentials and edges of a bulk crystal in our DFT code (12 atoms): 5 s on 16 vCPUs (AMD EPYC)."]}